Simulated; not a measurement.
{"series": "Adsorption of SiF4 on bixbyite In₂O₃(111)", "what_changes": "how the surface is ended", "about": "These values are gathered from the members' own records, and the series may have further members that aren't given here. A pair of members is compared in the methods that have both. The methods disagree on it if two put it in opposite orders, each by more than any stated margin, and it's otherwise too close to tell if one is within that margin. Signs are counted likewise. A percentage is null where the mean size is within the margin. Agreement between methods doesn't show that they're right.", "quantities": [{"quantity": "adsorption energy, in eV", "methods_and_checks": ["Plane-wave PAW DFT, with one adsorbate in a periodic slab's cell. A learned potential proposed the poses, r²SCAN+rVV10 relaxed the best, and the other functionals took its lowest structure, which they relaxed again on metals and left as it was elsewhere, so another form may be lower in them. Each value is for the lowest structure found in which the adsorbate stays whole, counted from the clean slab and the free adsorbate, and is negative for binding. A member that reacted in every start, or in effect in its lowest structure, is missing. Reactions weren't searched for and no barrier was calculated, so a member with no remark on a lower product may be only metastable too. Members can also differ in their cell, as each one's coverage shows, and unlike surfaces in their slab's thickness and in how fully they're ended."], "members": [{"member": "bare bixbyite In₂O₃(111)", "note": "0.6 per nm²; Si bonded to the surface's O at 1.68 Å; the search also met a lower product of a reaction, at -1.95 eV in r²SCAN+rVV10; its class is unchecked against measurements", "r²SCAN+rVV10": -1.58, "rev-vdW-DF2": -1.04, "RPBE-D3": -0.71, "HSE06-D3": -1.54, "ωB97M-V": -1.66}, {"member": "fluorinated bixbyite In₂O₃(111), with 3.4 bridging F per nm²", "note": "0.6 per nm²; Si bonded to the surface's F at 1.74 Å, with 2 In–F bonds of the slab opened; its class is unchecked against measurements", "r²SCAN+rVV10": -1.17, "rev-vdW-DF2": -0.57, "RPBE-D3": -0.13, "HSE06-D3": -1.05, "ωB97M-V": -1.15}, {"member": "hydroxylated bixbyite In₂O₃(111), with 3.4 bridging OH per nm²", "note": "0.6 per nm²; Si bonded to the surface's O at 1.68 Å, hydrogen-bonded; its class is unchecked against measurements", "r²SCAN+rVV10": -1.69, "rev-vdW-DF2": -1.26, "RPBE-D3": -1.0, "HSE06-D3": -1.65, "ωB97M-V": -1.69}], "agreement": {"margin": 0.05, "all methods": {"on_each_member's_sign": {"agree": 3, "disagree": 0}, "on_each_pair's_order": {"agree": 2, "disagree": 0, "too_close_to_tell": 1}}, "rev-vdW-DF2 against r²SCAN+rVV10": {"on_each_member's_sign": {"agree": 3, "disagree": 0}, "on_each_pair's_order": {"agree": 3, "disagree": 0}, "mean_difference": 0.523, "mean_absolute_difference_as_percent_of_the_mean_size": 35.4, "mean_absolute_difference_in_changes_between_members_as_percent_of_their_mean_size": 32.7}, "RPBE-D3 against r²SCAN+rVV10": {"on_each_member's_sign": {"agree": 3, "disagree": 0}, "on_each_pair's_order": {"agree": 3, "disagree": 0}, "mean_difference": 0.867, "mean_absolute_difference_as_percent_of_the_mean_size": 58.6, "mean_absolute_difference_in_changes_between_members_as_percent_of_their_mean_size": 67.3}, "HSE06-D3 against r²SCAN+rVV10": {"on_each_member's_sign": {"agree": 3, "disagree": 0}, "on_each_pair's_order": {"agree": 3, "disagree": 0}, "mean_difference": 0.0667, "mean_absolute_difference_as_percent_of_the_mean_size": 4.5, "mean_absolute_difference_in_changes_between_members_as_percent_of_their_mean_size": 15.4}, "ωB97M-V against r²SCAN+rVV10": {"on_each_member's_sign": {"agree": 3, "disagree": 0}, "on_each_pair's_order": {"agree": 2, "disagree": 0, "too_close_to_tell": 1}, "mean_difference": -0.02, "mean_absolute_difference_as_percent_of_the_mean_size": 2.3, "mean_absolute_difference_in_changes_between_members_as_percent_of_their_mean_size": 19.2}}}]}